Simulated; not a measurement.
{"formula": "La2Pt3In4", "space_group": "Pnma", "property": "orbital make-up of the electronic states", "method": {"name": "r²SCAN, with Löwdin's projections of the states", "program": "our DFT code", "known_error": "In our tests on 61 crystals, our DFT code and VASP agreed within 0.05 eV on a centre and 1 point on a share nine times in ten, but another choice of orbitals often changes a share by 10 to 60% of itself, and typically moves a centre by 0.1 eV, or by 0.3 for an early metal's d and 0.7 for a metal's p."}, "notes": ["Our DFT code projects the states on free atoms' orbitals, made orthogonal by Löwdin's method, and our own script averages over energy, so counts and shares are approximate.", "A shell's centre is the mean energy of the middle 80% of its filled states, over all its element's atoms, and its marks are the means around their 10% and 90% points. Its count includes its share of the bonds, so a formally empty shell has one too.", "Energies are from the Fermi level, and states are counted down to −12 eV, or −17 for La 5d, In 5s and In 5p. A shell may have gaps between its marks, so its centre is a mean and needn't be a level. Weight in a distant band can pull a mark far out, and the centre too.", "Densities of states are of both spins, and are converged to about 5%, except beside narrow peaks and in dips. Those at the Fermi level are averaged over about 0.1 eV, so beside a steep edge they take in its tail.", "The rest of the states lies in shells that aren't named, such as most elements' outer s, or in no orbital, as between the atoms. Most metals' empty p shells aren't projected on, so their neighbours' counts and shares take in part of that weight.", "The d shell of La is wide enough to take in part of the neighbours' states, so its weight in the filled states and at the Fermi level can be too high.", "The f shell of La is empty in the free atom, so its count is mixed in from other states, and its weight in the filled states and at the Fermi level depends much on the projection.", "These states are calculated without spin–orbit coupling, which would split In 5p and Pt 5d."], "values": {"filled_shells": {"La 5d": {"electrons_per_atom": 2.0, "centre_eV": -2.73, "lower_mark_eV": -6.2, "upper_mark_eV": -0.3}, "La 4f": {"electrons_per_atom": 0.2, "centre_eV": -2.0, "lower_mark_eV": -4.1, "upper_mark_eV": -0.2}, "Pt 5d": {"electrons_per_atom": 9.0, "centre_eV": -3.3, "lower_mark_eV": -4.4, "upper_mark_eV": -2.2}, "In 5s": {"electrons_per_atom": 1.1, "centre_eV": -5.94, "lower_mark_eV": -8.5, "upper_mark_eV": -1.5}, "In 5p": {"electrons_per_atom": 2.1, "centre_eV": -3.11, "lower_mark_eV": -6.9, "upper_mark_eV": -0.4}}, "states_at_the_fermi_level_per_eV_per_atom": 0.44, "mean_states_per_eV_per_atom_in_ranges_from_the_fermi_level": {"−1.5 to 0 eV": 0.49, "−0.3 to 0 eV": 0.49, "0 to 0.3 eV": 0.43, "0 to 1.5 eV": 0.44}, "shares_at_the_fermi_level_percent": {"In 5p": 39, "La 5d": 28, "Pt 5d": 14, "In 5s": 5, "La 4f": 4, "the rest": 10}, "states_at_the_fermi_level_per_eV_per_atom_of_its_element": {"La 5d": 0.55, "La 4f": 0.083, "Pt 5d": 0.19, "In 5s": 0.046, "In 5p": 0.39}}, "structure": {"cell": {"a": 21.623, "b": 4.465, "c": 8.566}, "sites": [["La", "4c", 0.1164, 0.25, 0.1262], ["La", "4c", 0.1424, 0.25, 0.6163], ["Pt", "4c", 0.2478, 0.25, 0.1191], ["Pt", "4c", 0.4145, 0.25, 0.8803], ["Pt", "4c", 0.4215, 0.25, 0.3741], ["In", "4c", 0.0029, 0.25, 0.8624], ["In", "4c", 0.2907, 0.25, 0.815], ["In", "4c", 0.2957, 0.25, 0.4213], ["In", "4c", 0.4995, 0.25, 0.116]], "relaxed_in": "r²SCAN", "starting_structure": "a guess, made by putting other elements into another crystal's structure, and relaxing or resizing it with learned potentials"}, "ground_state": {"method": "r²SCAN", "program": "our DFT code", "energy_above_hull_meV_per_atom": 0, "magnetic_order": "none"}, "notes_on_the_results": {"notes": ["Within 1.5 eV of the Fermi level the density of states, per eV and atom and averaged over about 0.1 eV, is highest (0.66) at the upper end of that range. Within 1.5 eV of the Fermi level it is lowest (0.33) at +0.55 eV."]}, "run_times": {"this_property": ["Our DFT code, r²SCAN single point with density of states (36 atoms, 96 k-points, 360-point k-mesh for the density of states): 7.4 min on 16 vCPUs (Intel Xeon)."]}}